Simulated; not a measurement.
{"material": "P6/mmm HfB₂(11-20) on I4₁/a CaZnF₄(001)", "family": "metals on semiconductors and insulators", "design": {"substrate": "CaZnF4", "film": "HfB2", "fit": 1}, "method": "One abrupt interface between two stoichiometric slabs in vacuum, at 0 K, with the film strained to the substrate. Indices are on the axes of each space group's standard setting. Each crystal was relaxed beforehand in r²SCAN+rVV10 in VASP. The learned potential PET-MAD ranked its faces and endings, and with D3 chose the arrangement, and but for magnetic metals and some other magnets set the film's thinning and inner displacements and each slab's far face, which DFT holds as they are. r²SCAN+rVV10 in our DFT code (PAW, 480 eV, dipole correction) relaxed up to 6 Å on each side of the interface, and the same atoms of each slab alone, for up to three pairs of endings. The values are those of the pair with the highest work of separation less the cost of its two cuts, which is the potential's less what the bare slabs gain in DFT. Band edges are those of the unstrained bulk crystals in HSE06, plus any spin–orbit shift from r²SCAN in VASP, lined up by the atoms' potentials in each slab's middle, and followed to the interface along any field there.", "check_against_measurements": {"summary": "The barriers were compared with published measurements on 249 pairs, whatever face was measured and with a pair's two barriers related by its measured gap, and were 0.45 eV off for electrons and 0.53 for holes (root mean square), with the largest misses on wide gaps. Their differences between two substrates under one metal beat predicting none, though for electrons only narrowly without the gaps of over 5 eV, but those between two metals on one substrate didn't: they were 0.44 eV off against 0.38, though 70% of those measured at 0.2 eV or more had the right sign. The works were compared with those of 62 pairs, mostly from liquid drops on ceramics or glass and then raised by 28% (the median by which the solid metals' calculated surface energies exceed their liquids' measured surface tensions), and were 0.76 J/m² too high on average, most of all on nitrides, SiC and diamond, and their differences were worse than predicting none (1.04 against 0.54 J/m²). The dipole is unchecked. Where two metals' barriers were calculated to differ by 0.65 eV or more, the measured difference was typically a third of that, so a ranking of metals is the calculation's, and may not hold in real contacts. The 25 electron barriers that were calculated at 0.6 eV or less, with 1.5 eV or more for holes, were 0.5 eV too low on average. About a fifth of the library was added after this comparison: most of its magnets, ordered alloys and semimetals, every crystal of over 24 atoms, and those with Pr, Nd or a noble gas. Eleven electron barriers with those metals, seven of them Cr's, were then 0.77 eV off, or 0.43 without Cr on BN, which was 2.2 eV too low. Three more were stopped unfinished.", "properties": {"electron barrier": {"bar": "missed, with an error in a change of substrate of 0.63 eV, against a bar of 0.40 and 1.31 for predicting no change", "least_change_taken_as_resolved": "0.65 eV"}, "hole barrier": {"bar": "missed, with an error in a change of substrate of 0.80 eV, against a bar of 0.40 and 1.71 for predicting no change", "least_change_taken_as_resolved": "0.8 eV"}}, "failed": {"a barrier's change between two metals on one substrate": "an error of 0.44 eV, against a bar of 0.40 and 0.38 for predicting no change", "work of separation": "an error in a change of 1.04 J/m², against a bar of 0.45 and 0.54 for predicting no change"}}, "known_limit": "Against measurements of liquid metals on crystals with a gap, this method's works of separation did worse than predicting no change. They are those of ideal, clean faces, and can be many times the measured ones, above all on diamond, SiC and nitrides. Our DFT code often warns that a k-mesh, which is shifted off Γ, lacks the crystal's symmetry. For 107 bulk crystals with that warning, the HSE06 gaps were within 0.1 eV of VASP's. Its effect on the slabs is untested.", "warnings": ["Nothing tests how far the two crystals would react in time, or whether this interface could be grown. Other faces, endings or oxygen contents can give very different values."], "caution": "Some of these results are doubtful; see the notes after them.", "substrate": {"formula": "CaZnF4", "space_group": "I4_1/a", "lattice_lengths_A": [5.239, 5.239, 10.921], "face": "(001)", "cells_in_the_ending": 1, "outer_planes_before_relaxing": "F₂, CaZn at 1.0 Å, F₂ at 2.0 Å, F₂ at 2.7 Å", "on_the_relaxed_bare_face": "each element's outermost atom lies at a depth of 0.0 Å for F, 0.8 Å for Zn and 1.0 Å for Ca", "hse06_gap_eV": 7.82, "r2scan_rvv10_gap_without_spin_orbit_coupling_eV": 6.02, "spin_orbit_coupling_included": true, "bare_ionisation_energy_eV": 10.4, "bare_electron_affinity_eV": 2.58}, "film": {"formula": "HfB2", "space_group": "P6/mmm", "lattice_lengths_A": [3.133, 3.133, 3.475], "face": "(11-20)", "cells_in_the_ending": 1, "outer_planes_before_relaxing": "HfB₂, HfB₂ at 1.6 Å", "on_the_relaxed_bare_face": "each element's outermost atom lies at a depth of 0.0 Å for Hf and 0.1 Å for B", "note": "The lattice lengths are the unstrained crystal's, and the bare levels the strained film's.", "bare_work_function_eV": 4.29}, "fit": "3 cells of HfB₂(11-20) on 2 of CaZnF₄(001), with [1-100] along [100], in 54.9 Å² and 156 atoms; the film is strained by +0.5% and −3.4% in the plane and +0.1% along its normal", "values": {"electron_barrier_eV": 1.55, "hole_barrier_eV": 6.27, "work_of_separation_J_per_m2": 1.35, "shortest_distance_across_A": 2.1, "interface_dipole_eV": 0.16}, "standard_errors": {}, "definitions": {"electron_barrier_eV": "The substrate's conduction edge less the Fermi level.", "hole_barrier_eV": "The Fermi level less the substrate's valence edge.", "work_of_separation_J_per_m2": "The energy to part the interface into two relaxed slabs, with the film still strained.", "shortest_distance_across_A": "The shortest distance between an atom of the substrate and one of the film.", "interface_dipole_eV": "How far joining raises the film's levels against the substrate's, from where a common vacuum level puts them."}, "search": ["the learned potential PET-MAD, with D3's dispersion, relaxed 32 placings, and has a work of separation of 1.71 J/m² for this one", "CaZnF₄ ends, before relaxing and in one cell of its face, in F₂, CaZn at 1.0 Å, F₂ at 2.0 Å, F₂ at 2.7 Å", "HfB₂ ends, before relaxing and in one cell of its face, in HfB₂, HfB₂ at 1.6 Å"], "other_endings": [], "bonding": "shortest distance across 2.10 Å (Hf–F, the film's atom first); contacts within 1.17 times their covalent radii and 0.7 Å of both atoms' shortest: Hf–F 5.5 per nm² at 2.10–2.12 Å, B–Ca 5.5 per nm² at 2.75–2.93 Å", "structure": {"cell_A": [[5.239, 0.0, 0.0], [0.0, 10.479, 0.0], [0.0, 0.0, 44.8]], "symbols": "F F Ca Zn F F F F Ca Zn F F F F Ca Zn F F F F Ca Zn F F F F Ca Zn F F F F Ca Zn F F F F Ca Zn F F F F Ca Zn F F F F Ca Zn F F F F Ca Zn F F F F Ca Zn F F F F Ca Zn F F F F Ca Zn F F F F Ca Zn F F Hf B B Hf B B Hf B B Hf B B Hf B B Hf B B Hf B B Hf B B Hf B B Hf B B Hf B B Hf B B Hf B B Hf B B Hf B B Hf B B Hf B B Hf B B Hf B B Hf B B Hf B B Hf B B Hf B B Hf B B", "substrate_atoms": 84, "positions_from_the_learned_potential_A": [[4.13, 3.94, 6.7], [1.11, 1.3, 6.7], [2.62, 2.62, 7.71], [5.24, 0.0, 7.5], [3.88, 0.94, 8.55], [1.35, 4.3, 8.55], [1.39, 1.71, 9.46], [3.85, 3.54, 9.46], [2.62, 0.0, 10.36], [5.24, 2.62, 10.42], [0.95, 4.0, 11.37], [4.29, 1.24, 11.37], [1.66, 1.27, 12.13], [3.57, 3.97, 12.13], [0.0, 0.0, 13.13], [2.62, 2.62, 13.13], [1.27, 3.57, 14.13], [3.97, 1.66, 14.13], [3.97, 4.28, 14.86], [1.27, 0.95, 14.86], [0.0, 2.62, 15.86], [2.62, 0.0, 15.86], [3.57, 1.35, 16.86], [1.66, 3.89, 16.86], [4.28, 3.89, 17.59], [0.95, 1.35, 17.59], [2.62, 2.62, 18.59], [0.0, 0.0, 18.59], [3.89, 0.95, 19.59], [1.35, 4.28, 19.59], [1.27, 1.68, 20.42], [3.99, 3.55, 20.27], [2.59, 0.1, 21.3], [0.09, 2.81, 21.46], [1.74, 3.45, 22.41], [4.11, 1.52, 22.41], [1.51, 1.02, 23.38], [4.42, 4.13, 22.79], [0.08, 10.06, 24.37], [2.89, 2.47, 23.67], [3.12, 4.06, 24.9], [3.56, 1.01, 24.96], [4.13, 9.18, 6.7], [1.11, 6.54, 6.7], [2.62, 7.86, 7.71], [5.24, 5.24, 7.5], [3.88, 6.18, 8.55], [1.35, 9.54, 8.55], [1.39, 6.95, 9.46], [3.85, 8.78, 9.46], [2.62, 5.24, 10.36], [5.24, 7.86, 10.42], [0.95, 9.24, 11.37], [4.29, 6.48, 11.37], [1.66, 6.51, 12.13], [3.57, 9.21, 12.13], [0.0, 5.24, 13.13], [2.62, 7.86, 13.13], [1.27, 8.81, 14.13], [3.97, 6.9, 14.13], [3.97, 9.52, 14.86], [1.27, 6.19, 14.86], [0.0, 7.86, 15.86], [2.62, 5.24, 15.86], [3.57, 6.59, 16.86], [1.66, 9.13, 16.86], [4.28, 9.13, 17.59], [0.95, 6.59, 17.59], [2.62, 7.86, 18.59], [0.0, 5.24, 18.59], [3.89, 6.19, 19.59], [1.35, 9.52, 19.59], [1.43, 6.86, 20.42], [3.8, 8.85, 20.37], [2.76, 5.13, 21.28], [5.19, 7.83, 21.07], [1.05, 9.03, 22.22], [4.07, 6.82, 22.38], [1.63, 6.03, 23.05], [3.54, 9.38, 23.1], [5.06, 5.79, 24.38], [2.36, 7.84, 23.28], [0.76, 7.93, 24.5], [3.4, 7.38, 24.93], [0.47, 4.2, 38.1], [3.94, 5.95, 38.01], [2.24, 5.95, 38.01], [3.09, 4.2, 36.5], [1.35, 5.95, 36.48], [4.84, 5.95, 36.48], [0.48, 4.2, 34.93], [3.97, 5.95, 34.91], [2.22, 5.95, 34.91], [3.1, 4.2, 33.35], [1.35, 5.95, 33.35], [4.84, 5.95, 33.35], [0.48, 4.21, 31.8], [3.97, 5.95, 31.79], [2.22, 5.95, 31.79], [3.1, 4.21, 30.23], [1.35, 5.95, 30.24], [4.84, 5.95, 30.24], [0.48, 4.2, 28.66], [3.96, 5.94, 28.65], [2.23, 5.94, 28.64], [3.08, 4.18, 26.97], [1.32, 5.93, 27.15], [4.87, 5.91, 27.16], [0.47, 7.7, 38.1], [3.94, 9.44, 38.01], [2.24, 9.44, 38.01], [3.09, 7.7, 36.5], [1.35, 9.44, 36.48], [4.84, 9.44, 36.48], [0.48, 7.7, 34.93], [3.97, 9.44, 34.91], [2.22, 9.44, 34.91], [3.1, 7.7, 33.35], [1.35, 9.44, 33.35], [4.84, 9.44, 33.35], [0.48, 7.7, 31.79], [3.97, 9.44, 31.79], [2.22, 9.44, 31.79], [3.09, 7.7, 30.21], [1.35, 9.44, 30.23], [4.84, 9.44, 30.23], [0.48, 7.7, 28.62], [3.97, 9.45, 28.64], [2.23, 9.45, 28.63], [3.1, 7.68, 26.95], [1.33, 9.47, 27.12], [4.87, 9.45, 27.14], [0.47, 0.71, 38.1], [3.94, 2.46, 38.01], [2.24, 2.46, 38.01], [3.09, 0.71, 36.5], [1.35, 2.46, 36.48], [4.84, 2.46, 36.48], [0.48, 0.71, 34.93], [3.97, 2.46, 34.91], [2.22, 2.46, 34.91], [3.1, 0.71, 33.35], [1.35, 2.46, 33.35], [4.84, 2.46, 33.35], [0.48, 0.71, 31.8], [3.97, 2.46, 31.8], [2.22, 2.46, 31.8], [3.1, 0.71, 30.23], [1.35, 2.45, 30.25], [4.84, 2.45, 30.25], [0.47, 0.71, 28.65], [3.96, 2.46, 28.67], [2.23, 2.45, 28.66], [3.12, 0.74, 26.97], [1.32, 2.45, 27.17], [4.89, 2.49, 27.21]], "relaxed_positions_A": [[4.13, 3.94, 6.7], [1.11, 1.3, 6.7], [2.62, 2.62, 7.71], [5.24, 0.0, 7.5], [3.88, 0.94, 8.55], [1.35, 4.3, 8.55], [1.39, 1.71, 9.46], [3.85, 3.54, 9.46], [2.62, 0.0, 10.36], [5.24, 2.62, 10.42], [0.95, 4.0, 11.37], [4.29, 1.24, 11.37], [1.66, 1.27, 12.13], [3.57, 3.97, 12.13], [0.0, 0.0, 13.13], [2.62, 2.62, 13.13], [1.27, 3.57, 14.13], [3.97, 1.66, 14.13], [3.97, 4.28, 14.86], [1.27, 0.95, 14.86], [0.0, 2.62, 15.86], [2.62, 0.0, 15.86], [3.57, 1.35, 16.86], [1.66, 3.89, 16.86], [4.28, 3.89, 17.59], [0.95, 1.35, 17.59], [2.62, 2.62, 18.59], [0.0, 0.0, 18.59], [3.89, 0.95, 19.59], [1.35, 4.28, 19.59], [1.26, 1.69, 20.39], [4.0, 3.56, 20.19], [2.62, 0.13, 21.34], [0.1, 2.86, 21.48], [1.81, 3.41, 22.41], [4.05, 1.65, 22.38], [1.47, 0.96, 23.34], [4.58, 4.33, 22.62], [0.11, 10.01, 24.5], [2.78, 2.39, 23.8], [3.26, 4.03, 24.83], [3.61, 0.97, 24.94], [4.13, 9.18, 6.7], [1.11, 6.54, 6.7], [2.62, 7.86, 7.71], [5.24, 5.24, 7.5], [3.88, 6.18, 8.55], [1.35, 9.54, 8.55], [1.39, 6.95, 9.46], [3.85, 8.78, 9.46], [2.62, 5.24, 10.36], [5.24, 7.86, 10.42], [0.95, 9.24, 11.37], [4.29, 6.48, 11.37], [1.66, 6.51, 12.13], [3.57, 9.21, 12.13], [0.0, 5.24, 13.13], [2.62, 7.86, 13.13], [1.27, 8.81, 14.13], [3.97, 6.9, 14.13], [3.97, 9.52, 14.86], [1.27, 6.19, 14.86], [0.0, 7.86, 15.86], [2.62, 5.24, 15.86], [3.57, 6.59, 16.86], [1.66, 9.13, 16.86], [4.28, 9.13, 17.59], [0.95, 6.59, 17.59], [2.62, 7.86, 18.59], [0.0, 5.24, 18.59], [3.89, 6.19, 19.59], [1.35, 9.52, 19.59], [1.38, 6.85, 20.31], [3.85, 8.87, 20.3], [2.8, 5.13, 21.3], [5.23, 7.86, 21.12], [1.15, 9.02, 22.18], [4.06, 6.87, 22.32], [1.63, 6.09, 22.93], [3.65, 9.41, 23.03], [5.14, 5.79, 24.39], [2.45, 7.87, 23.28], [0.85, 7.92, 24.46], [3.51, 7.38, 24.86], [0.43, 4.16, 38.1], [3.9, 5.91, 38.01], [2.2, 5.91, 38.01], [3.05, 4.17, 36.5], [1.3, 5.91, 36.48], [4.8, 5.91, 36.49], [0.43, 4.17, 34.93], [3.93, 5.91, 34.91], [2.18, 5.91, 34.91], [3.05, 4.17, 33.35], [1.3, 5.91, 33.35], [4.8, 5.91, 33.35], [0.43, 4.17, 31.8], [3.93, 5.91, 31.78], [2.18, 5.91, 31.78], [3.05, 4.17, 30.21], [1.31, 5.91, 30.21], [4.79, 5.92, 30.21], [0.43, 4.17, 28.62], [3.92, 5.92, 28.63], [2.18, 5.92, 28.62], [3.03, 4.2, 26.93], [1.29, 5.9, 27.11], [4.82, 5.89, 27.14], [0.43, 7.66, 38.1], [3.9, 9.4, 38.01], [2.2, 9.4, 38.01], [3.05, 7.66, 36.5], [1.3, 9.4, 36.48], [4.8, 9.4, 36.49], [0.43, 7.66, 34.93], [3.93, 9.4, 34.91], [2.18, 9.4, 34.91], [3.05, 7.66, 33.35], [1.3, 9.4, 33.35], [4.8, 9.4, 33.35], [0.43, 7.66, 31.8], [3.93, 9.4, 31.78], [2.18, 9.4, 31.78], [3.05, 7.66, 30.22], [1.31, 9.4, 30.21], [4.8, 9.4, 30.21], [0.44, 7.66, 28.61], [3.92, 9.39, 28.63], [2.18, 9.39, 28.62], [3.07, 7.64, 26.9], [1.29, 9.42, 27.11], [4.82, 9.41, 27.13], [0.43, 0.67, 38.1], [3.9, 2.42, 38.01], [2.2, 2.42, 38.01], [3.05, 0.67, 36.5], [1.3, 2.42, 36.48], [4.8, 2.42, 36.49], [0.43, 0.67, 34.93], [3.93, 2.42, 34.91], [2.18, 2.42, 34.91], [3.05, 0.67, 33.35], [1.3, 2.42, 33.35], [4.8, 2.42, 33.35], [0.43, 0.67, 31.8], [3.92, 2.42, 31.78], [2.18, 2.42, 31.78], [3.05, 0.67, 30.21], [1.31, 2.42, 30.2], [4.8, 2.42, 30.21], [0.43, 0.66, 28.62], [3.91, 2.42, 28.6], [2.19, 2.42, 28.6], [3.06, 0.63, 26.95], [1.28, 2.41, 27.09], [4.88, 2.43, 27.21]], "largest_force_eV_per_A": 0.036}, "notes_on_the_results": {"warnings": ["The joined cell has rearranged, moving an atom of F in CaZnF₄ by 2.1 Å, and another search could end elsewhere."]}, "run_times": ["structure search with the learned potential PET-MAD and D3 (156 atoms): 391 s on 16 vCPUs (AMD EPYC).", "r²SCAN+rVV10 potentials and edges of a bulk crystal in our DFT code (12 atoms): 9 s on 16 vCPUs (AMD EPYC).", "HSE06 band edges of a bulk crystal in our DFT code (12 atoms): 11 s on 16 vCPUs (AMD EPYC).", "r²SCAN+rVV10 relaxation of a slab in our DFT code, 3 runs (72 to 156 atoms): 81 to 883 s each on 16 vCPUs (AMD EPYC, Intel Xeon).", "r²SCAN+rVV10 single point of a slab in our DFT code, 3 runs (72 to 156 atoms): 67 to 331 s each on 16 vCPUs (AMD EPYC)."]}